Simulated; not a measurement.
{"property": "nucleation of a metal on a surface: a small cluster, flat against heaped", "metal": "Ag", "atoms": 4, "substrate": "bare Si(100), with buckled dimers (p(2×2))", "series": ["Ag clusters on bare Si(100), with buckled dimers (p(2×2)), by the number of atoms", "Clusters of 4 atoms on bare Si(100), with buckled dimers (p(2×2)), by the metal", "Clusters of 4 Ag atoms, by the substrate"], "slab": "The slab was cut from the bulk crystal, with 7 atomic layers and an H-capped back. The lowest 2 layers and their H are held. Its cell has 72 atoms. The p(2×2) buckling stands in for the real face's closely related c(4×2).", "method": "Plane-wave PAW DFT, with a dipole correction, a 2×2 k-mesh shifted off Γ and 0.03 eV of Gaussian smearing, from which the energies are extrapolated to none. r²SCAN+rVV10 (cutoff 510 eV) chose the structures. PBEsol (510 eV) and rev-vdW-DF2 (510 eV) relaxed those again wherever they give a value, with no wider search. All are on r²SCAN+rVV10's lattice. HSE06+D3(BJ) (510 eV) gives single points on r²SCAN+rVV10's structures. In the DFT code each final energy had a search for lower electronic states with collinear spins, which doesn't try every magnetic order. There is no spin–orbit, zero-point or thermal term, and no vibrations were calculated. The free atom is in each method's lowest state, which needn't be the real atom's.", "search": "The learned potentials PET-MAD-S v1.6.0 and PET-OMat-S v1.0.0 (with D3) and a third one relaxed 490 random, grown and altered starts, and any that split or came within 4.3 Å of its periodic image was dropped. r²SCAN+rVV10 at 450 eV on a 1×1 k-mesh shifted off Γ began to relax 17 of their low structures, and went on with 6, of which 3 had the full settings. A potential also chose some of the relaxations' steps, but every structure here ends on DFT's own forces (at most 0.06 eV/Å, or 0.08 in the other relaxed methods). In PBEsol the lone adatom is a lower one, at another site or spin than the one that is printed, from a separate search for its diffusion in the same cell. The clusters had no such search, so that is left out of the agreement on the binding's sign.", "definitions": "A cluster is heaped if an atom sits on top of others, or stands over 1.2 Å above one and clearly further from the slab, so an upright one counts. Any other is called flat, and can be tilted, puckered or even three-dimensional. Either may be a saddle. One under which a bond of the slab has parted counts apart, as reacted. Reactions, alloying and defects weren't searched for. But for their difference, the energies are of the lower of flat and heaped, and a positive binding is a gain.", "known_errors": "This method missed our own marks against measurements. In r²SCAN+rVV10, dimers' binding on metals had a median error of 47% (0.09 eV; always guessing the measured median gives 34%), too strong in 6 of 14, with the right sign in 10 of 11 changes over 0.1 eV. Lone atoms' binding, nearly all on metals, had a median error of 26% (0.53 eV; always guessing the measured median gives 15%), too strong in 21 of 26, with the right sign in 48 of 62 changes over 0.1 eV. Whether the flat cluster of six is the lower gave the observed wetting in 50 of 59 pairs, and wrongly said 'wets' in 9 and 'does not wet' in 0, while guessing that metals alone are wetted gets 50. No nitride, silica or passivated face was among these. A search of twice the effort from another seed, on 25 random pairs of this sort, ended over 0.1 eV lower for 8 of 129 structures and as much higher for 1 (by at most 1.2 eV, or 11% of that one's binding against free atoms). It found 6 forms that the first hadn't, and missed 3. With a denser mesh (and a metal one layer thicker) or a wider sheet, the binding per atom of 12 clusters of four against free atoms moved by at most 0.09 eV (2%). Heaped less flat moved by at most 0.11 eV (10% of its mean size), but for one case whose new search missed the lowest heap, by 2.0 eV.", "doubts": ["Some of these results are doubtful; see the notes after them."], "energies_eV": {"heaped less flat, for the whole cluster (positive if flat is lower)": {"r²SCAN+rVV10": 0.91, "PBEsol": 1.08, "rev-vdW-DF2": 1.0, "HSE06+D3(BJ)": 0.92}, "binding per atom, against lone adatoms": {"r²SCAN+rVV10": 0.12, "PBEsol": 0.19, "rev-vdW-DF2": 0.2, "HSE06+D3(BJ)": 0.13}, "binding of the last atom, against a lone adatom": {"r²SCAN+rVV10": 0.13, "PBEsol": 0.62, "rev-vdW-DF2": 0.55}, "energy per atom over the bulk metal": {"r²SCAN+rVV10": 0.27, "PBEsol": 0.22, "rev-vdW-DF2": 0.18}, "binding per atom, against free atoms": {"r²SCAN+rVV10": 2.9, "PBEsol": 2.87, "rev-vdW-DF2": 2.59, "HSE06+D3(BJ)": 2.68}, "binding against two clusters, of 2 and 2 atoms": {"r²SCAN+rVV10": 0.09, "PBEsol": 0.66, "rev-vdW-DF2": 0.44, "HSE06+D3(BJ)": 0.24}}, "agreement_on_the_sign": {"heaped less flat, for the whole cluster (positive if flat is lower)": "all 4 methods agree", "binding per atom, against lone adatoms": "all 3 methods agree"}, "structures_in_r²SCAN+rVV10": {"surface_cell_ang": [[10.87, 0.0], [0.0, 10.87]], "flat": {"shape": "planar", "raised_atoms": 0, "distances_between_neighbours_ang": [2.81, 2.81, 2.88, 3.34], "each_atom's_nearest_in_the_slab_ang": ["Si 2.55, Si 2.55", "Si 2.61, Si 2.61", "Si 2.49, Si 2.67, Si 2.83", "Si 2.49, Si 2.68, Si 2.84"], "heights_over_the_clean_slab's_highest_atom_but_H_ang": [0.77, 0.78, 1.19, 1.19], "largest_move_of_a_slab_atom_but_H_ang": 0.83, "bader_charge_e": -0.04, "atoms'_Hirshfeld_moments_muB": [0.0, 0.0, 0.0, 0.0], "moment_of_the_cell_muB": 0.0, "highest_filled_and_lowest_empty_level_on_the_mesh_from_the_vacuum_eV": [-5.0, -4.44], "binding_within_the_cluster_lifted_off_and_frozen_eV": 3.71, "binding_of_that_frozen_cluster_to_the_slab_eV": 7.9, "distance_to_its_periodic_image_ang": 6.6, "atoms_from_its_middle_ang": ["Ag -2.61 -2.61 -0.22", "Ag -0.25 -0.25 -0.20", "Ag 2.45 0.41 0.21", "Ag 0.41 2.45 0.21"], "nearest_slab_atoms_ang": ["Si 4.59 0.70 -1.03", "Si 0.70 4.59 -1.03", "Si -4.42 -1.02 -1.05", "Si -1.02 -4.42 -1.05", "Si -1.67 1.66 -1.28", "Si 1.66 -1.67 -1.28", "Si 2.86 -0.07 -2.55", "Si -0.07 2.86 -2.56"]}, "heaped": {"shape": "three-dimensional", "raised_atoms": 1, "distances_between_neighbours_ang": [2.67, 2.67, 2.8, 2.84, 2.84, 2.85], "each_atom's_nearest_in_the_slab_ang": ["Si 2.42", "Si 2.59, Si 2.61", "Si 2.43", "Si 4.58"], "heights_over_the_clean_slab's_highest_atom_but_H_ang": [1.64, 1.02, 1.63, 3.56], "largest_move_of_a_slab_atom_but_H_ang": 0.86, "bader_charge_e": -0.05, "atoms'_Hirshfeld_moments_muB": [0.0, 0.0, 0.0, 0.0], "moment_of_the_cell_muB": -2.0, "highest_filled_and_lowest_empty_level_on_the_mesh_from_the_vacuum_eV": [-4.41, -3.93], "binding_within_the_cluster_lifted_off_and_frozen_eV": 4.18, "binding_of_that_frozen_cluster_to_the_slab_eV": 6.51, "distance_to_its_periodic_image_ang": 8.2, "atoms_from_its_middle_ang": ["Ag -0.35 1.65 -0.32", "Ag -1.06 -1.04 -0.94", "Ag 1.63 -0.39 -0.33", "Ag -0.21 -0.21 1.60"], "nearest_slab_atoms_ang": ["Si -0.37 3.21 -2.17", "Si 3.21 -0.37 -2.17", "Si -2.88 0.42 -2.08", "Si 0.41 -2.87 -2.08", "Si 1.51 -1.35 -3.53", "Si -1.36 1.52 -3.53"]}}, "states_in_HSE06+D3(BJ)": {"flat": {"moment_of_the_cell_muB": 0.0, "highest_filled_and_lowest_empty_level_on_the_mesh_from_the_vacuum_eV": [-5.08, -4.22]}, "heaped": {"moment_of_the_cell_muB": -2.0, "highest_filled_and_lowest_empty_level_on_the_mesh_from_the_vacuum_eV": [-4.45, -3.66]}, "clean slab": {"band_edges_from_the_vacuum_on_a_2x2_mesh_through_Gamma_eV": [-5.52, -4.79]}, "D3's_part_of_heaped_less_flat_which_can_jump_with_coordination_eV": 0.23}, "lone_adatom": {"binding_against_the_free_atom_eV": {"r²SCAN+rVV10": 2.79, "PBEsol": 2.67, "rev-vdW-DF2": 2.39, "HSE06+D3(BJ)": 2.55}, "in_r²SCAN+rVV10": {"each_atom's_nearest_in_the_slab_ang": ["Si 2.49, Si 2.54"], "heights_over_the_clean_slab's_highest_atom_but_H_ang": [0.83], "largest_move_of_a_slab_atom_but_H_ang": 0.84, "bader_charge_e": 0.03, "atoms'_Hirshfeld_moments_muB": [0.0], "moment_of_the_cell_muB": 1.0, "highest_filled_and_lowest_empty_level_on_the_mesh_from_the_vacuum_eV": [-5.07, -4.59]}}, "free_atom's_unpaired_electrons": {"r²SCAN+rVV10": 1.0, "PBEsol": 1.0, "rev-vdW-DF2": 1.0, "HSE06+D3(BJ)": 1.0}, "bulk_metal_cohesive_energy_eV": {"r²SCAN+rVV10": 3.17, "PBEsol": 3.09, "rev-vdW-DF2": 2.77}, "clean_slab_in_r²SCAN+rVV10": {"band_edges_from_the_vacuum_on_a_2x2_mesh_through_Gamma_eV": [-5.36, -4.98]}, "other_runs": "Those of the lone adatom, the clean slab and the other references are in this pair's record of two atoms, and each smaller cluster's in its own.", "notes_on_the_results": {"doubts": ["Under the lone adatom, a slab atom over 4.5 Å away moved by 0.5 Å, so its energy may include a change of the surface itself.", "Under the flat cluster of 3, a slab atom over 4.5 Å away moved by 0.4 Å, so its energy may include a change of the surface itself.", "Under the heaped cluster, a slab atom over 4.5 Å away moved by 0.5 Å, so its energy may include a change of the surface itself.", "The program questioned the state or energy of the lone adatom in HSE06+D3(BJ) (dispersion_reference_change) and the clean slab in HSE06+D3(BJ) (dispersion_reference_change)."]}, "run_times": ["relaxations with a learned potential, and not DFT, 5 runs (76 atoms): 1 to 12 s each on one shared H100.", "search for a cluster's structures on the learned potential PET-MAD-S v1.6.0 (76 atoms): 622 s on 8 vCPUs (AMD EPYC).", "search for a cluster's structures on the learned potential PET-OMat-S v1.0.0 (76 atoms): 208 s on 8 vCPUs (AMD EPYC).", "r²SCAN+rVV10 points of a first look at a cluster, in the DFT code, 8 runs (76 atoms): 53 to 108 s each on 8 vCPUs (AMD EPYC, AMD EPYC 9755, Intel Xeon).", "r²SCAN+rVV10 points of a first look at a cluster (first steps chosen on PET-MAD-S v1.6.0, corrected to them), in the DFT code, 5 runs (76 atoms): 69 to 111 s each on 8 vCPUs (AMD EPYC, Intel Xeon).", "r²SCAN+rVV10 points of a first look at a cluster (first steps chosen on PET-OMat-S v1.0.0, corrected to them), in the DFT code, 4 runs (76 atoms): 60 to 198 s each on 8 vCPUs (AMD EPYC, Intel Xeon).", "r²SCAN+rVV10 points that relax a cluster (first steps chosen on PET-MAD-S v1.6.0, corrected to them), in the DFT code, 4 runs (76 atoms): 34 to 213 s each on 8 vCPUs (AMD EPYC, AMD EPYC 9755, Intel Xeon).", "r²SCAN+rVV10 points that relax a cluster (first steps chosen on PET-OMat-S v1.0.0, corrected to them), in the DFT code, 2 runs (76 atoms): 25 to 54 s each on 8 vCPUs (AMD EPYC).", "r²SCAN+rVV10 points that relax a cluster, with the search for lower states (first steps chosen on PET-MAD-S v1.6.0, corrected to them), in the DFT code, 3 runs (76 atoms): 185 to 455 s each on 16 vCPUs (AMD EPYC, Intel Xeon).", "PBEsol points that relax a cluster, with the search for lower states (first steps chosen on PET-MAD-S v1.6.0, corrected to them), in the DFT code, 2 runs (76 atoms): 86 to 258 s each on 16 vCPUs (AMD EPYC, Intel Xeon).", "rev-vdW-DF2 points that relax a cluster, with the search for lower states (first steps chosen on PET-MAD-S v1.6.0, corrected to them), in the DFT code, 2 runs (76 atoms): 213 to 221 s each on 16 vCPUs (AMD EPYC, AMD EPYC 9755).", "HSE06+D3(BJ) single point of a cluster on its slab, with the search for lower states, in the DFT code, 2 runs (76 atoms): 36 to 37 s each on one H100.", "r²SCAN+rVV10 single points of a cluster lifted off its slab, with the search for lower states, in the DFT code, 2 runs (4 atoms): 150 to 285 s each on 8 vCPUs (AMD EPYC, Intel Xeon)."]}